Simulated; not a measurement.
{"series": "Adsorption of the methylchlorosilanes on bare anatase TiO₂(101), beyond DFT", "what_changes": "the number of Cl", "about": "These values are gathered from the members' own records, and the series may have further members that aren't given here. A pair of members is compared in the methods that have both. The methods disagree on it if two put it in opposite orders, each by more than any stated margin, and it's otherwise too close to tell if one is within that margin. Signs are counted likewise. A percentage is null where the mean size is within the margin. Agreement between methods doesn't show that they're right.", "quantities": [{"quantity": "adsorption energy, in eV", "methods_and_checks": ["Plane-wave PAW DFT, with one adsorbate in a periodic slab's cell. A learned potential proposed the poses, r²SCAN+rVV10 relaxed the best, and the other functionals took its lowest structure, which they relaxed again on metals and left as it was elsewhere, so another form may be lower in them. Each value is for the lowest structure found in which the adsorbate stays whole, counted from the clean slab and the free adsorbate, and is negative for binding. A member that reacted in every start, or in effect in its lowest structure, is missing. Reactions weren't searched for and no barrier was calculated, so a member with no remark on a lower product may be only metastable too. Members can also differ in their cell, as each one's coverage shows, and unlike surfaces in their slab's thickness and in how fully they're ended. The methods beyond DFT are single points on r²SCAN+rVV10's structures. The RPA takes the whole slab and PBEsol's orbitals, and rSE adds renormalised single excitations. A CCSD(T)-corrected value is RPA+rSE's on the slab, or failing that r²SCAN+rVV10's, plus CCSD(T)'s difference from it on a capped cluster."], "members": [{"member": "SiMe3Cl", "note": "0.9 per nm²; Cl bonded to the surface's Ti at 2.78 Å; the search also met a lower product of a reaction, at -1.34 eV in r²SCAN+rVV10; in r²SCAN+rVV10 its class is unchecked against measurements; in RPA+rSE its class is unchecked against measurements", "RPA+rSE": -0.83, "RPA": -0.58, "r²SCAN+rVV10": -0.75, "rev-vdW-DF2": -0.61, "RPBE-D3": -0.66, "HSE06-D3": -0.89, "ωB97M-V": -0.8}, {"member": "SiCl4", "note": "0.9 per nm²; Cl partly bonded to the surface's Ti at 3.03 Å; the search also met a lower product of a reaction, at -1.64 eV in r²SCAN+rVV10; in r²SCAN+rVV10 its class is unchecked against measurements; in RPA+rSE its class is unchecked against measurements", "RPA+rSE": -0.73, "RPA": -0.51, "r²SCAN+rVV10": -0.66, "rev-vdW-DF2": -0.51, "RPBE-D3": -0.52, "HSE06-D3": -0.81, "ωB97M-V": -0.71}], "agreement": {"margin": 0.05, "all methods": {"on_each_member's_sign": {"agree": 2, "disagree": 0}, "on_each_pair's_order": {"agree": 1, "disagree": 0}}, "RPA against RPA+rSE": {"on_each_member's_sign": {"agree": 2, "disagree": 0}, "on_each_pair's_order": {"agree": 1, "disagree": 0}, "mean_difference": 0.235, "mean_absolute_difference_as_percent_of_the_mean_size": 30.1, "mean_absolute_difference_in_changes_between_members_as_percent_of_their_mean_size": 30.0}, "r²SCAN+rVV10 against RPA+rSE": {"on_each_member's_sign": {"agree": 2, "disagree": 0}, "on_each_pair's_order": {"agree": 1, "disagree": 0}, "mean_difference": 0.075, "mean_absolute_difference_as_percent_of_the_mean_size": 9.6, "mean_absolute_difference_in_changes_between_members_as_percent_of_their_mean_size": 10.0}, "rev-vdW-DF2 against RPA+rSE": {"on_each_member's_sign": {"agree": 2, "disagree": 0}, "on_each_pair's_order": {"agree": 1, "disagree": 0}, "mean_difference": 0.22, "mean_absolute_difference_as_percent_of_the_mean_size": 28.2, "mean_absolute_difference_in_changes_between_members_as_percent_of_their_mean_size": 0.0}, "RPBE-D3 against RPA+rSE": {"on_each_member's_sign": {"agree": 2, "disagree": 0}, "on_each_pair's_order": {"agree": 1, "disagree": 0}, "mean_difference": 0.19, "mean_absolute_difference_as_percent_of_the_mean_size": 24.4, "mean_absolute_difference_in_changes_between_members_as_percent_of_their_mean_size": 40.0}, "HSE06-D3 against RPA+rSE": {"on_each_member's_sign": {"agree": 2, "disagree": 0}, "on_each_pair's_order": {"agree": 1, "disagree": 0}, "mean_difference": -0.07, "mean_absolute_difference_as_percent_of_the_mean_size": 9.0, "mean_absolute_difference_in_changes_between_members_as_percent_of_their_mean_size": 20.0}, "ωB97M-V against RPA+rSE": {"on_each_member's_sign": {"agree": 2, "disagree": 0}, "on_each_pair's_order": {"agree": 1, "disagree": 0}, "mean_difference": 0.025, "mean_absolute_difference_as_percent_of_the_mean_size": 3.2, "mean_absolute_difference_in_changes_between_members_as_percent_of_their_mean_size": 10.0}}}]}